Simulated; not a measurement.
{"film": "amorphous In–Ga oxide (In:Ga = 1:2)", "defect": "one Cl in place of an O", "series": "Cl atoms in place of O in amorphous In–Ga oxide (In:Ga = 1:2), from site to site", "method": "Plane-wave PAW DFT in our DFT code, at the one k-point (¼, ¼, ¼) and at the film's own fixed lattice. r²SCAN found the structures, with the middle of a smooth cutoff at 330 eV in the searches and then at 540 eV. HSE06, DD-PBE0 and HISS are single points at those structures, at 510 eV. DD-PBE0 has 1/ε∞ = 0.284 of exact exchange, by the film's calculated ε∞, and HISS is a double range-separated hybrid. An even number of electrons was relaxed without spin, and then tested for a lower magnetic state in r²SCAN, but not in the hybrids. \"HSE06, relaxed\" is no single point, but has each structure converged again in HSE06. At each charge DFT relaxed starting structures about the site. Where a first round of those gave a form of the wanted sort, with an even number of electrons, a learned potential proposed more. The lowest form of that sort was taken, which needn't be the lowest in the cell. Where hops were searched, it then settled, step by step, into any lower minimum that it reaches with its charge kept, either over less than 0.2 eV or, if that minimum is no hop away, by a way no higher than its lowest hop. The film wasn't annealed about it. At +1 it's the ion Cl⁻ at the chosen O's site, or within 2.5 Å of it. At −1, r²SCAN searched for a form that traps two further electrons on metals, of which one lies within 4.2 Å of that site or of the ion. Where there is none, or the level (+1/−1) lies over the conduction edge, it's a shallow donor as far as this search shows, and any such trap is at most metastable. Its starts had the ion at or beside its site, so that form and level are for an ion that has had no time to diffuse away. Parting into a neutral vacancy and a distant ion is often lower, and is estimated apart, where both were calculated. That adds the vacancy's formation energy to that of the added ion that is its cell's lowest in r²SCAN, with no interaction or barrier. Charge 0 wasn't searched, since all three traps of one electron that we tested gave it to the band in a larger cell. A hop moves the defect by over 1.5 Å, or changes which anions are bonded to each other. It keeps its charge all the way, and in r²SCAN has a barrier back of at least 0.15 eV. Ways on which the charge leaves for a band weren't aimed at, and don't count. A move of under 2.5 Å counts only if the ion both loses a metal and gains one. Changing places with an O was hardly searched. A hop may only cross the void that it's in, and leaving that can take several times as much, so the lowest doesn't show how mobile it is. Its hops were aimed at places between the film's atoms. Most leave its own site vacant, though an O may move in. Those by way of a second vacancy, which may be far lower, weren't searched. A hop's barrier is r²SCAN's highest saddle over the start, with no zero-point energy or correction for images. Where it has several, those within 0.1 eV of that one were tested too, and some lower ones, as where its prefactor is large. Its rate adds the waiting time over any of them that lengthens the wait by a quarter or more in some method. An untested one may still be the slowest. A rate is along that one way, and counts no time in any minimum but the start. A hop's end may fall further. A single hop may be undone, so these aren't the activation energies of diffusion. Climbing-image nudged elastic bands (NEBs) ran towards the likeliest neighbouring minima. A saddle was sought at each hump, and any that converged was relaxed down both sides, until saddles, or NEBs with no hump, joined the two ends, or a few rounds had run. The lowest hops found are given, with each sort of end in turn. Rates are from harmonic transition-state theory with quantum modes and no thermal expansion, times Skodje and Truhlar's tunnelling factor for a parabolic barrier. A prefactor is one saddle's rate divided by exp(−barrier/kT), so it includes the zero-point energy, which the barrier leaves out. Every method's rate has r²SCAN's prefactor, in which any other mode within 15 cm⁻¹ of zero counts as 15. The modes are the whole cell's, at the lower cutoff. Structures and charges are r²SCAN's. A way that was still unjoined after a few rounds of NEBs was dropped, unless those put it under every joined hop, in which case more were run. In, Ga and Zn count as bonded to O, F or N within 2.65, 2.35 and 2.5 Å, and to Cl within 0.35 more. Two anions are bonded within 2.1 Å, or 2.3 with Cl. A metal's count of O leaves out an added O₂. Its bond to O is broken or made if it passes that length by 0.15 Å on both sides.", "film's_making": "The film is modelled by 8 cubic, periodic and stoichiometric cells of 180 atoms, with no surface and no hydrogen of their own. A learned potential cooled each from a melt, at 10 K/ps from 1,900 to 700 K, at no pressure. r²SCAN relaxed the cells to zero pressure, though a cube keeps a shear stress of about 1 GPa, and aged them: it put a vacancy (neutral, and +2) or a proton at each O, or a hydride beside each metal atom, relaxed, undid that and relaxed again, and kept any form that was over 0.04 eV lower with no O–O or metal–metal bond. A wider search can still find lower ones. A sputtered or ALD film isn't made so, and its structure may differ.", "known_errors": "At 14 sites of seven such defects in two compositions, r²SCAN's search was repeated with about twice the starts and paths. Two, of F and Cl in an O's place, found lower starts and hadn't ended. Of the others' 14 lowest barriers, eight stayed within 0.05 eV, and six fell, by 3 to 23%, so a lower hop is often missed. Converged again in cells four times as large, in r²SCAN at the lower cutoff, 13 barriers moved by 0.06 eV (root mean square; 4% of their mean), and one of them by about 20%. Another, which moves 26 atoms, didn't converge there. At the same structures, 94 r²SCAN barriers, none of them O₂'s, differed in VASP by 0.05 eV (root mean square; 4% of their mean), and the oxide ion's by 9%. Against the RPA at the same structures, 131 barriers of F, Cl, N₂ and the oxide ion differed by 8% in r²SCAN, 4% in HSE06, 5% in DD-PBE0 and 14% in HISS (root mean squares, over their mean of 1.3 eV). These defects' prefactors weren't tested, and nor was the harmonic approximation.", "lab_check": "We know of no measured barrier or rate that is surely this defect's, so these values are unchecked.", "cell": {"atoms": "In24 Ga48 O108", "side_Å": 13.18, "film's_density_g/cm³": 5.82}, "site": "cell 8, site 95 (In2Ga), an O that was chosen at random, apart from its cell's others", "charges": [{"charge": "+1", "start": {"it_is": "a chloride ion", "its_anions": [{"atom": "Cl", "its_metals_(and_how_many_O_each_has)": "Ga at 2.20 Å (4 O), In at 2.81 Å (4 O)", "Bader_charge_e": -0.62}]}, "search": "18 relaxations at neighbouring places, 12 NEBs and 9 saddles, some of which may be the same", "hops": [{"hop": "Cl moves to another place", "its_move_Å": 3.4, "its_metals": {"kept": "none", "lost": "InGa", "gained": "Ga2"}, "from_its_site_at_the_start_and_the_end_Å": [0.3, 3.6], "an_O_ends_within_1_Å_of_where_it_was": true, "saddles_on_the_way": 1, "film's_change": {"furthest_move": "Cl by 3.40 Å", "move_over_0.5_Å": "1 Cl, 7 O and 1 In", "bonds_broken": "4 In–O and 2 Ga–O", "bonds_made": "5 In–O and 2 Ga–O"}, "saddle": {"its_unstable_mode_moves_most": "O", "its_anions": [{"atom": "Cl", "its_metals_(and_how_many_O_each_has)": "Ga at 2.25 Å (4 O), Ga at 2.45 Å (4 O)", "Bader_charge_e": -0.68}], "moving_O's_metals": "Ga at 1.87 Å (4 O), Ga at 1.92 Å (5 O), In at 2.43 Å (6 O)", "atoms_within_3.5_Å_of_the_moving_O_xyz": "O 0.00 0.00 0.00; Ga 0.58 0.58 1.68; Ga -1.46 -0.22 -1.23; In 1.80 -0.22 -1.62; O 1.91 -0.93 1.38; O -0.23 0.26 -2.55; Ga -0.12 2.16 -1.48; O -1.78 1.80 -0.67; O 1.27 -2.23 -1.28; In 0.99 -2.69 0.73; O -0.64 1.98 2.16; O 1.73 1.93 -1.68; O -1.63 -2.09 -1.72", "imaginary_wavenumber_cm⁻¹": 88}, "end": {"it_is": "a chloride ion", "its_anions": [{"atom": "Cl", "its_metals_(and_how_many_O_each_has)": "Ga at 2.28 Å (4 O), Ga at 2.53 Å (4 O)", "Bader_charge_e": -0.69}]}, "end_over_the_start_eV": {"r²SCAN": 2.35, "HSE06": 2.46, "DD-PBE0": 2.54, "HISS": 2.79, "HSE06, relaxed": 2.44}, "barrier_eV": {"r²SCAN": 2.84, "HSE06": 2.88, "DD-PBE0": 2.93, "HISS": 3.12, "HSE06, relaxed": 2.86}, "barrier's_range_across_methods": {"eV": 0.28, "percent_of_their_mean": 10}, "zero-point_change_eV": -0.04, "rates": {"100 °C": {"prefactor_THz": 150.0, "log10_of_the_rate_per_second": {"r²SCAN": -24.2, "HSE06": -24.7, "DD-PBE0": -25.4, "HISS": -28.0, "HSE06, relaxed": -24.4}, "range_in_decades": 3.8}, "250 °C": {"prefactor_THz": 130.0, "log10_of_the_rate_per_second": {"r²SCAN": -13.3, "HSE06": -13.6, "DD-PBE0": -14.1, "HISS": -16.0, "HSE06, relaxed": -13.4}, "range_in_decades": 2.7}, "400 °C": {"prefactor_THz": 130.0, "log10_of_the_rate_per_second": {"r²SCAN": -7.2, "HSE06": -7.4, "DD-PBE0": -7.8, "HISS": -9.3, "HSE06, relaxed": -7.3}, "range_in_decades": 2.1}}}], "barriers_of_the_other_hops_that_were_found,_in_r²SCAN_at_the_lower_cutoff_eV": [3.5]}], "note_on_the_runs": "A run of rough relaxations has up to four, with the time of all and the steps of the longest.", "run_times": ["rough r²SCAN relaxations of a search, in our DFT code, 5 runs (180 atoms): 466 to 859 s each on 4 vCPUs (AMD EPYC, AMD EPYC 9755).", "rough r²SCAN bands, with their saddles and descents, in our DFT code, 12 runs (180 atoms): 503 to 4,522 s each on 4 vCPUs (AMD EPYC, AMD EPYC 9755, Intel Xeon).", "r²SCAN saddle search and single point, in our DFT code (180 atoms): 466 s on 8 vCPUs (AMD EPYC 9755).", "single points in HSE06, DD-PBE0, HISS, with the search for lower states, in our DFT code, 2 runs (180 atoms): 45 to 54 s each on one H100.", "HSE06 saddle search and single point, in our DFT code (180 atoms): 31 s on one H100.", "r²SCAN relaxation and single point, in our DFT code (180 atoms): 375 s on 8 vCPUs (Intel Xeon).", "HSE06 relaxation and single point, in our DFT code (180 atoms): 32 s on one H100.", "the whole cell's rough r²SCAN force constants, by finite differences, in our DFT code, 2 runs (180 atoms): 211 to 231 s each on one H100."]}